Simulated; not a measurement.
{"material": "P6/mmm SrAg₅(10-10) on R-3m MgCN₂(11-20)", "family": "metals on semiconductors and insulators", "design": {"substrate": "MgCN2", "film": "SrAg5", "fit": 1}, "method": "One abrupt interface between two stoichiometric slabs in vacuum, at 0 K, with the film strained to the substrate. Indices are on the axes of each space group's standard setting. Each crystal was relaxed beforehand in r²SCAN+rVV10 in VASP. The learned potential PET-MAD ranked its faces and endings, and with D3 chose the arrangement, and but for magnetic metals and some other magnets set the film's thinning and inner displacements and each slab's far face, which DFT holds as they are. r²SCAN+rVV10 in our DFT code (PAW, 480 eV, dipole correction) relaxed up to 6 Å on each side of the interface, and the same atoms of each slab alone, for up to three pairs of endings. The values are those of the pair with the highest work of separation less the cost of its two cuts, which is the potential's less what the bare slabs gain in DFT. Band edges are those of the unstrained bulk crystals in HSE06, plus any spin–orbit shift from r²SCAN in VASP, lined up by the atoms' potentials in each slab's middle, and followed to the interface along any field there.", "check_against_measurements": {"summary": "The barriers were compared with published measurements on 249 pairs, whatever face was measured and with a pair's two barriers related by its measured gap, and were 0.45 eV off for electrons and 0.53 for holes (root mean square), with the largest misses on wide gaps. Their differences between two substrates under one metal beat predicting none, though for electrons only narrowly without the gaps of over 5 eV, but those between two metals on one substrate didn't: they were 0.44 eV off against 0.38, though 70% of those measured at 0.2 eV or more had the right sign. The works were compared with those of 62 pairs, mostly from liquid drops on ceramics or glass and then raised by 28% (the median by which the solid metals' calculated surface energies exceed their liquids' measured surface tensions), and were 0.76 J/m² too high on average, most of all on nitrides, SiC and diamond, and their differences were worse than predicting none (1.04 against 0.54 J/m²). The dipole is unchecked. Where two metals' barriers were calculated to differ by 0.65 eV or more, the measured difference was typically a third of that, so a ranking of metals is the calculation's, and may not hold in real contacts. The 25 electron barriers that were calculated at 0.6 eV or less, with 1.5 eV or more for holes, were 0.5 eV too low on average. About a fifth of the library was added after this comparison: most of its magnets, ordered alloys and semimetals, every crystal of over 24 atoms, and those with Pr, Nd or a noble gas. Eleven electron barriers with those metals, seven of them Cr's, were then 0.77 eV off, or 0.43 without Cr on BN, which was 2.2 eV too low. Three more were stopped unfinished.", "properties": {"electron barrier": {"bar": "missed, with an error in a change of substrate of 0.63 eV, against a bar of 0.40 and 1.31 for predicting no change", "least_change_taken_as_resolved": "0.65 eV"}, "hole barrier": {"bar": "missed, with an error in a change of substrate of 0.80 eV, against a bar of 0.40 and 1.71 for predicting no change", "least_change_taken_as_resolved": "0.8 eV"}}, "failed": {"a barrier's change between two metals on one substrate": "an error of 0.44 eV, against a bar of 0.40 and 0.38 for predicting no change", "work of separation": "an error in a change of 1.04 J/m², against a bar of 0.45 and 0.54 for predicting no change"}}, "known_limit": "Against measurements of liquid metals on crystals with a gap, this method's works of separation did worse than predicting no change. They are those of ideal, clean faces, and can be many times the measured ones, above all on diamond, SiC and nitrides. Our DFT code often warns that a k-mesh, which is shifted off Γ, lacks the crystal's symmetry. For 107 bulk crystals with that warning, the HSE06 gaps were within 0.1 eV of VASP's. Its effect on the slabs is untested.", "warnings": ["Nothing tests how far the two crystals would react in time, or whether this interface could be grown. Other faces, endings or oxygen contents can give very different values."], "substrate": {"formula": "MgCN2", "space_group": "R-3m", "lattice_lengths_A": [3.243, 3.243, 14.116], "face": "(11-20)", "cells_in_the_ending": 1, "outer_planes_before_relaxing": "MgCN₂, MgCN₂ at 1.6 Å", "on_the_relaxed_bare_face": "each element's outermost atom lies at a depth of 0.0 Å for C, 0.0 Å for N and 0.3 Å for Mg", "hse06_gap_eV": 5.03, "r2scan_rvv10_gap_without_spin_orbit_coupling_eV": 4.21, "spin_orbit_coupling_included": false, "bare_ionisation_energy_eV": 6.03, "bare_electron_affinity_eV": 1.01}, "film": {"formula": "SrAg5", "space_group": "P6/mmm", "lattice_lengths_A": [5.697, 5.697, 4.548], "face": "(10-10)", "cells_in_the_ending": 1, "outer_planes_before_relaxing": "SrAg, Ag at 1.6 Å, Ag₂ at 2.5 Å", "on_the_relaxed_bare_face": "each element's outermost atom lies at a depth of 0.0 Å for Sr and 0.0 Å for Ag", "note": "The lattice lengths are the unstrained crystal's, and the bare levels the strained film's.", "bare_work_function_eV": 3.04}, "fit": "3 cells of SrAg₅(10-10) on 3 of MgCN₂(11-20), with [1-210] along [1-100], in 79.3 Å² and 198 atoms; the film is strained by +3.5% and −1.4% in the plane and −0.9% along its normal", "values": {"electron_barrier_eV": 1.73, "hole_barrier_eV": 3.3, "work_of_separation_J_per_m2": 0.71, "shortest_distance_across_A": 2.6, "interface_dipole_eV": 0.31}, "standard_errors": {}, "definitions": {"electron_barrier_eV": "The substrate's conduction edge less the Fermi level.", "hole_barrier_eV": "The Fermi level less the substrate's valence edge.", "work_of_separation_J_per_m2": "The energy to part the interface into two relaxed slabs, with the film still strained.", "shortest_distance_across_A": "The shortest distance between an atom of the substrate and one of the film.", "interface_dipole_eV": "How far joining raises the film's levels against the substrate's, from where a common vacuum level puts them."}, "search": ["the learned potential PET-MAD, with D3's dispersion, relaxed 32 placings of 2 pairs of endings, and has a work of separation of 0.95 J/m² for this one", "MgCN₂ ends, before relaxing and in one cell of its face, in MgCN₂, MgCN₂ at 1.6 Å", "SrAg₅ ends, before relaxing and in one cell of its face, in SrAg, Ag at 1.6 Å, Ag₂ at 2.5 Å"], "other_endings": ["in the same DFT with SrAg₅ ending in Ag, Ag₂ at 0.8 Å, Ag at 1.6 Å, which ranks 0.17 J/m² behind: electron barrier 2.90 eV, hole barrier 2.13 eV, dipole +0.35 eV and work of separation 0.55 J/m², with a bare work function of 4.25 eV for SrAg₅ and Ag–N nearest across (its joined cell's furthest atom, of Ag, moved 0.36 Å)"], "bonding": "shortest distance across 2.60 Å (Sr–N, the film's atom first); contacts within 1.17 times their covalent radii and 0.7 Å of both atoms' shortest: Sr–N 6.3 per nm² at 2.60–3.04 Å, Ag–Mg 2.5 per nm² at 2.91–2.94 Å, Sr–C 2.5 per nm² at 3.11–3.14 Å, Sr–Mg 2.5 per nm² at 3.31–3.39 Å", "structure": {"cell_A": [[-2.077, 5.219, 0.0], [-13.116, -5.219, 0.0], [0.0, 0.0, 48.0]], "symbols": "Mg C N N Mg C N N Mg C N N Mg C N N Mg C N N Mg C N N Mg C N N Mg C N N Mg C N N Mg C N N Mg C N N Mg C N N Mg C N N Mg C N N Mg C N N Mg C N N Mg C N N Mg C N N Mg C N N Mg C N N Mg C N N Mg C N N Mg C N N Mg C N N Mg C N N Mg C N N Mg C N N Mg C N N Mg C N N Mg C N N Mg C N N Mg C N N Mg C N N Mg C N N Mg C N N Mg C N N Ag Ag Ag Ag Sr Ag Ag Ag Ag Ag Sr Ag Ag Ag Ag Ag Sr Ag Ag Ag Ag Ag Sr Ag Ag Ag Ag Ag Sr Ag Ag Ag Ag Ag Sr Ag Ag Ag Ag Ag Sr Ag Ag Ag Ag Ag Sr Ag Ag Ag Ag Ag Sr Ag", "substrate_atoms": 144, "positions_from_the_learned_potential_A": [[-6.09, 2.61, 7.71], [-7.59, -0.0, 7.42], [-6.55, 0.65, 7.45], [-8.63, -0.65, 7.45], [-5.06, 0.0, 8.98], [-8.63, 2.61, 9.13], [-5.45, -2.1, 9.13], [-9.73, 2.09, 9.13], [-6.1, 2.61, 10.77], [-7.6, -0.0, 10.72], [-6.47, 0.47, 10.72], [-8.73, -0.47, 10.72], [-5.06, -0.0, 12.35], [-8.63, 2.61, 12.35], [-5.42, -2.16, 12.35], [-9.77, 2.16, 12.35], [-6.1, 2.61, 13.97], [-7.6, -0.0, 13.97], [-6.46, 0.45, 13.97], [-8.73, -0.45, 13.97], [-5.06, -0.0, 15.59], [-8.63, 2.61, 15.59], [-5.42, -2.16, 15.59], [-9.77, 2.16, 15.59], [-6.1, 2.61, 17.21], [-7.6, -0.0, 17.21], [-6.46, 0.45, 17.21], [-8.73, -0.45, 17.21], [-5.06, -0.0, 18.84], [-8.63, 2.61, 18.84], [-5.42, -2.16, 18.84], [-9.77, 2.16, 18.84], [-6.08, 2.57, 20.46], [-7.57, -0.02, 20.46], [-6.43, 0.41, 20.53], [-8.71, -0.46, 20.41], [-5.0, -0.09, 22.09], [-8.6, 2.55, 22.16], [-7.46, 2.97, 22.18], [-9.75, 2.11, 22.14], [-6.01, 2.46, 23.78], [-7.49, -0.12, 23.69], [-6.37, 0.32, 23.85], [-8.62, -0.55, 23.53], [-10.08, -0.06, 24.81], [-8.37, 2.15, 25.69], [-7.39, 2.87, 25.5], [-9.33, 1.42, 25.9], [-14.15, -2.61, 7.71], [-2.53, -0.0, 7.42], [-1.49, 0.65, 7.45], [-3.56, -0.65, 7.45], [-15.18, 0.0, 8.98], [-3.57, 2.61, 9.13], [-2.47, 3.12, 9.13], [-4.67, 2.09, 9.13], [-14.15, -2.61, 10.77], [-2.53, -0.0, 10.72], [-1.4, 0.47, 10.72], [-3.66, -0.47, 10.72], [-2.08, 5.22, 12.35], [-3.57, 2.61, 12.35], [-2.43, 3.06, 12.35], [-4.71, 2.16, 12.35], [-1.04, 2.61, 13.97], [-2.53, -0.0, 13.97], [-1.39, 0.45, 13.97], [-3.67, -0.45, 13.97], [-2.08, 5.22, 15.59], [-3.57, 2.61, 15.59], [-2.43, 3.06, 15.59], [-4.71, 2.16, 15.59], [-1.04, 2.61, 17.21], [-2.53, -0.0, 17.21], [-1.39, 0.45, 17.21], [-3.67, -0.45, 17.21], [-2.08, 5.22, 18.84], [-3.57, 2.61, 18.84], [-2.43, 3.06, 18.84], [-4.71, 2.16, 18.84], [-1.06, 2.65, 20.45], [-2.53, -0.01, 20.5], [-1.42, 0.5, 20.5], [-3.65, -0.52, 20.51], [-0.06, 0.08, 22.08], [-3.57, 2.61, 22.16], [-2.48, 3.17, 22.17], [-4.65, 2.04, 22.16], [-1.09, 2.75, 23.76], [-2.53, -0.01, 23.82], [-1.49, 0.63, 23.8], [-3.57, -0.65, 23.84], [-4.96, -0.23, 25.34], [-3.49, 2.58, 25.47], [-2.48, 3.28, 25.47], [-4.5, 1.89, 25.45], [-9.08, -2.61, 7.71], [-12.65, -0.0, 7.42], [-11.62, 0.65, 7.45], [-13.69, -0.65, 7.45], [-10.12, 0.0, 8.98], [-11.62, -2.61, 9.13], [-10.52, -2.1, 9.13], [-12.72, -3.12, 9.13], [-9.09, -2.61, 10.77], [-12.66, -0.0, 10.72], [-11.53, 0.47, 10.72], [-13.79, -0.47, 10.72], [-10.13, -0.0, 12.35], [-11.62, -2.61, 12.35], [-10.48, -2.16, 12.35], [-12.76, -3.06, 12.35], [-9.09, -2.61, 13.97], [-12.66, -0.0, 13.97], [-11.52, 0.45, 13.97], [-13.8, -0.45, 13.97], [-10.13, -0.0, 15.59], [-11.62, -2.61, 15.59], [-10.48, -2.16, 15.59], [-12.76, -3.06, 15.59], [-9.09, -2.61, 17.21], [-12.66, -0.0, 17.21], [-11.52, 0.45, 17.21], [-13.8, -0.45, 17.21], [-10.13, -0.0, 18.84], [-11.62, -2.61, 18.84], [-10.48, -2.16, 18.84], [-12.76, -3.06, 18.84], [-9.09, -2.6, 20.38], [-12.69, 0.03, 20.48], [-11.55, 0.48, 20.44], [-13.82, -0.42, 20.52], [-10.11, 0.02, 21.89], [-11.68, -2.54, 22.08], [-10.54, -2.1, 22.01], [-12.81, -2.99, 22.16], [-9.2, -2.59, 23.53], [-12.73, 0.12, 23.77], [-11.6, 0.56, 23.67], [-13.86, -0.32, 23.86], [-0.15, 0.21, 25.33], [-11.59, -2.47, 25.36], [-10.47, -1.99, 25.28], [-12.73, -2.93, 25.43], [-5.44, 1.87, 40.58], [-8.13, 2.28, 39.91], [-7.12, -0.27, 39.91], [-4.4, -0.74, 39.3], [-5.44, 1.87, 37.51], [-6.59, -1.61, 37.53], [-4.4, -0.74, 35.92], [-7.11, -0.3, 35.11], [-8.14, 2.31, 35.11], [-5.44, 1.87, 34.29], [-4.4, -0.74, 32.66], [-7.63, 1.0, 32.66], [-5.44, 1.86, 31.03], [-8.13, 2.41, 30.21], [-7.16, -0.25, 30.28], [-4.46, -0.43, 29.38], [-5.77, 2.23, 27.67], [-6.62, -1.09, 27.79], [-9.81, 0.13, 40.58], [-12.5, 0.54, 39.91], [-11.49, -2.01, 39.91], [-8.77, -2.48, 39.3], [-9.81, 0.13, 37.51], [-10.96, -3.35, 37.53], [-8.77, -2.48, 35.92], [-11.48, -2.04, 35.11], [-12.52, 0.57, 35.11], [-9.81, 0.13, 34.29], [-8.77, -2.48, 32.66], [-12.0, -0.74, 32.66], [-9.81, 0.13, 31.15], [-12.47, 0.53, 30.29], [-11.53, -2.13, 30.19], [-8.78, -2.46, 29.51], [-9.81, 0.15, 28.06], [-10.88, -3.72, 27.82], [-14.19, -1.61, 40.58], [-3.76, 4.02, 39.91], [-2.75, 1.47, 39.91], [-13.15, -4.22, 39.3], [-14.18, -1.61, 37.51], [-2.22, 0.13, 37.53], [-13.15, -4.22, 35.92], [-2.73, 1.44, 35.11], [-3.77, 4.05, 35.11], [-14.18, -1.61, 34.29], [-13.15, -4.22, 32.66], [-3.25, 2.74, 32.66], [-14.2, -1.59, 31.01], [-3.87, 4.01, 30.24], [-2.63, 1.47, 30.22], [-13.06, -4.53, 29.35], [-14.06, -2.06, 27.6], [-2.16, 0.06, 27.75]], "relaxed_positions_A": [[-6.09, 2.61, 7.71], [-7.59, -0.0, 7.42], [-6.55, 0.65, 7.45], [-8.63, -0.65, 7.45], [-5.06, 0.0, 8.98], [-8.63, 2.61, 9.13], [-5.45, -2.1, 9.13], [-9.73, 2.09, 9.13], [-6.1, 2.61, 10.77], [-7.6, -0.0, 10.72], [-6.47, 0.47, 10.72], [-8.73, -0.47, 10.72], [-5.06, 0.0, 12.35], [-8.63, 2.61, 12.35], [-5.42, -2.16, 12.35], [-9.77, 2.16, 12.35], [-6.1, 2.61, 13.97], [-7.6, 0.0, 13.97], [-6.46, 0.45, 13.97], [-8.73, -0.45, 13.97], [-5.06, 0.0, 15.59], [-8.63, 2.61, 15.59], [-5.42, -2.16, 15.59], [-9.77, 2.16, 15.59], [-6.1, 2.61, 17.21], [-7.6, 0.0, 17.21], [-6.46, 0.45, 17.21], [-8.73, -0.45, 17.21], [-5.06, 0.0, 18.84], [-8.63, 2.61, 18.84], [-5.42, -2.16, 18.84], [-9.77, 2.16, 18.84], [-6.1, 2.58, 20.48], [-7.59, -0.04, 20.45], [-6.46, 0.42, 20.46], [-8.72, -0.5, 20.44], [-5.07, -0.07, 22.1], [-8.63, 2.51, 22.1], [-7.51, 2.99, 22.09], [-9.76, 2.03, 22.11], [-6.09, 2.5, 23.78], [-7.58, -0.15, 23.68], [-6.47, 0.35, 23.72], [-8.69, -0.67, 23.62], [-10.18, -0.25, 24.97], [-8.59, 2.28, 25.37], [-7.53, 2.9, 25.34], [-9.67, 1.68, 25.42], [-14.15, -2.61, 7.71], [-2.53, -0.0, 7.42], [-1.49, 0.65, 7.45], [-3.56, -0.65, 7.45], [-15.18, 0.0, 8.98], [-3.57, 2.61, 9.13], [-2.47, 3.12, 9.13], [-4.67, 2.09, 9.13], [-14.15, -2.61, 10.77], [-2.53, -0.0, 10.72], [-1.4, 0.47, 10.72], [-3.66, -0.47, 10.72], [-2.08, 5.22, 12.35], [-3.57, 2.61, 12.35], [-2.43, 3.06, 12.35], [-4.71, 2.16, 12.35], [-1.04, 2.61, 13.97], [-2.53, 0.0, 13.97], [-1.39, 0.45, 13.97], [-3.67, -0.45, 13.97], [-2.08, 5.22, 15.59], [-3.57, 2.61, 15.59], [-2.43, 3.06, 15.59], [-4.71, 2.16, 15.59], [-1.04, 2.61, 17.21], [-2.53, 0.0, 17.21], [-1.39, 0.45, 17.21], [-3.67, -0.45, 17.21], [-2.08, 5.22, 18.84], [-3.57, 2.61, 18.84], [-2.43, 3.06, 18.84], [-4.71, 2.16, 18.84], [-1.07, 2.66, 20.48], [-2.55, 0.01, 20.47], [-1.44, 0.51, 20.45], [-3.67, -0.49, 20.48], [-0.1, 0.11, 22.1], [-3.62, 2.63, 22.1], [-2.52, 3.18, 22.09], [-4.71, 2.08, 22.11], [-1.18, 2.77, 23.76], [-2.65, 0.02, 23.73], [-1.59, 0.63, 23.67], [-3.71, -0.59, 23.78], [-5.13, -0.16, 25.36], [-3.59, 2.63, 25.35], [-2.56, 3.3, 25.38], [-4.63, 1.98, 25.33], [-9.08, -2.61, 7.71], [-12.65, -0.0, 7.42], [-11.62, 0.65, 7.45], [-13.69, -0.65, 7.45], [-10.12, 0.0, 8.98], [-11.62, -2.61, 9.13], [-10.52, -2.1, 9.13], [-12.72, -3.12, 9.13], [-9.09, -2.61, 10.77], [-12.66, -0.0, 10.72], [-11.53, 0.47, 10.72], [-13.79, -0.47, 10.72], [-10.13, 0.0, 12.35], [-11.62, -2.61, 12.35], [-10.48, -2.16, 12.35], [-12.76, -3.06, 12.35], [-9.09, -2.61, 13.97], [-12.66, 0.0, 13.97], [-11.52, 0.45, 13.97], [-13.8, -0.45, 13.97], [-10.13, 0.0, 15.59], [-11.62, -2.61, 15.59], [-10.48, -2.16, 15.59], [-12.76, -3.06, 15.59], [-9.09, -2.61, 17.21], [-12.66, 0.0, 17.21], [-11.52, 0.45, 17.21], [-13.8, -0.45, 17.21], [-10.13, 0.0, 18.84], [-11.62, -2.61, 18.84], [-10.48, -2.16, 18.84], [-12.76, -3.06, 18.84], [-9.09, -2.66, 20.46], [-12.69, 0.01, 20.46], [-11.53, 0.41, 20.42], [-13.84, -0.39, 20.5], [-10.14, -0.1, 22.0], [-11.67, -2.6, 22.08], [-10.5, -2.25, 22.05], [-12.84, -2.95, 22.13], [-9.08, -2.79, 23.76], [-12.79, 0.03, 23.7], [-11.6, 0.32, 23.6], [-13.96, -0.27, 23.81], [-0.37, 0.25, 25.35], [-11.73, -2.57, 25.26], [-10.55, -2.24, 25.22], [-12.91, -2.9, 25.33], [-5.33, 2.22, 40.58], [-8.02, 2.63, 39.91], [-7.01, 0.08, 39.91], [-4.29, -0.38, 39.3], [-5.33, 2.22, 37.52], [-6.47, -1.25, 37.53], [-4.29, -0.39, 35.93], [-6.99, 0.05, 35.11], [-8.03, 2.66, 35.11], [-5.33, 2.22, 34.3], [-4.29, -0.39, 32.67], [-7.51, 1.35, 32.67], [-5.31, 2.22, 31.01], [-8.05, 2.77, 30.23], [-7.03, 0.14, 30.3], [-4.33, -0.19, 29.4], [-5.64, 2.44, 27.67], [-6.57, -0.78, 27.81], [-9.7, 0.48, 40.58], [-12.39, 0.89, 39.91], [-11.38, -1.66, 39.91], [-8.66, -2.12, 39.3], [-9.7, 0.48, 37.52], [-10.85, -2.99, 37.53], [-8.66, -2.13, 35.93], [-11.36, -1.69, 35.11], [-12.4, 0.92, 35.11], [-9.7, 0.48, 34.3], [-8.66, -2.13, 32.67], [-11.88, -0.39, 32.67], [-9.7, 0.46, 31.13], [-12.33, 0.94, 30.3], [-11.46, -1.73, 30.12], [-8.75, -1.89, 29.45], [-9.58, 0.92, 28.01], [-10.68, -3.3, 27.83], [-14.07, -1.26, 40.58], [-3.65, 4.37, 39.91], [-2.63, 1.82, 39.91], [-13.03, -3.86, 39.3], [-14.07, -1.26, 37.52], [-2.1, 0.48, 37.53], [-13.03, -3.87, 35.93], [-2.62, 1.79, 35.11], [-3.66, 4.4, 35.11], [-14.07, -1.26, 34.3], [-13.03, -3.87, 32.67], [-3.14, 3.09, 32.67], [-14.08, -1.25, 30.99], [-3.71, 4.33, 30.24], [-2.53, 1.78, 30.21], [-12.91, -4.17, 29.36], [-14.05, -1.83, 27.56], [-2.02, 0.28, 27.78]], "largest_force_eV_per_A": 0.05}, "run_times": ["structure search with the learned potential PET-MAD and D3 (198 atoms): 1,103 s on 16 vCPUs (AMD EPYC).", "r²SCAN+rVV10 potentials and edges of a bulk crystal in our DFT code (4 atoms): 4 s on 16 vCPUs (AMD EPYC).", "HSE06 band edges of a bulk crystal in our DFT code (4 atoms): 6 s on 16 vCPUs (AMD EPYC).", "r²SCAN+rVV10 relaxation of a slab in our DFT code, 6 runs (54 to 198 atoms): 79 to 3,638 s each on 16 vCPUs (Intel Xeon).", "r²SCAN+rVV10 single point of a slab in our DFT code, 5 runs (54 to 198 atoms): 57 to 953 s each on 16 vCPUs (Intel Xeon)."]}